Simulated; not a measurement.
{"property": "segregation of a dopant, solute or vacancy to a planar fault", "host": "CdSe", "host_structure": "wurtzite", "fault": "I2 stacking fault on (0 0 0 1)", "guest": "In on a site of Cd, at a charge of +1", "series": ["Guests on sites of Cd at the I2 stacking fault on (0 0 0 1) in wurtzite CdSe"], "definition": "A segregation energy is that of the cell with the guest at a site, less that with it at the reference, 13.7 Å from the fault's middle. A negative one means that the fault binds the guest. The cell has a uniform background of opposite charge, and no free carriers. The record is for this charge alone, which needn't be the stable one. The fault is polar: in r²SCAN an electron's potential energy steps by −0.051 eV across it, as the height rises towards the cation face. So a positive guest lies 0.051 eV higher anywhere above the fault, until free carriers screen the step. Its energies are shifted to count from the crystal on the other side, with the repeated cell's own field taken out. Every method takes r²SCAN's step, so they agree more than they otherwise would. ", "method": "r²SCAN in VASP 6.6.1, with plane waves and PAW, in a fixed periodic cell of 192 sites, in which the faults lie 28 Å apart and the guest 15.1 Å from its images. The learned potential PET-MAD, which knows no charge, relaxed 20 starts, with the guest or its neighbours pushed off each site. r²SCAN relaxed every atom, from each ideal site, shaken and without symmetry. It took the PAW files Se, Cd and In_d, and our own optimiser moved the atoms. Any Bader charges are critic2's, on VASP's grid, and any moments are within the PAW spheres. The plane waves had a cutoff of 350 eV, with Gaussian smearing of 0.01 eV, and energies are taken to zero width. The k-mesh was 2×2×1, shifted off Γ. Each final structure was run with and without spin, unless it had closed shells and a gap of over 0.4 eV, and the lower state kept. HSE06 and PBEsol repeated the main sites as single points on r²SCAN's structures, at 350 and 350 eV. The structures were scaled by 0.992 for PBEsol, which brings the pure host to that functional's own volume. HSE06 began from r²SCAN's spin, at the one k-point (¼, ¼, ¼) and with a coarser grid for the orbitals, and its energies add r²SCAN's change from those to its own mesh and grid. There is no spin–orbit coupling, and no vibration or temperature. Neighbours are listed out to 3.24 Å, or to 1.22 times the nearest one's distance if that is more. The clean fault's and the perfect crystal's values are from smaller cells, with their own meshes and cutoffs. VASP's warning BRMIX is harmless where it comes from starting a charged cell with neutral atoms' densities.", "known_errors": "No segregation energy has been checked against a measurement. Wider or longer cells moved ten guests' energies by 0.003 eV (3%) on average, and at most by 0.019. A search with about three times the starts, and harder shakes, changed one of 32 cases drawn at random by over 0.01 eV: an interstitial H, by 0.08. None of those guests had a lone pair. Any checks and tests that are quoted were made in another program, our DFT code, on like cells. On 33 cases in semiconductors, the two programs' segregation energies differed on average by 0.005 eV (2%) in r²SCAN and 0.004 (2%) in HSE06, and at most by 0.04 of 1.5 eV.", "segregation_energy_on_the_site_nearest_the_fault's_middle_eV": {"r2SCAN": 0.026, "HSE06": 0.026, "PBEsol": 0.025}, "agreement": "The methods agree on the sign. They span 0.001, or 4% of their mean size.", "lowest_site_near_the_fault": {"height_ang": -3.11, "segregation_energy_eV": {"r2SCAN": 0.003, "HSE06": -0.001, "PBEsol": 0.005}}, "sites": [{"height_ang": 0.44, "segregation_energy_eV": {"r2SCAN": 0.026, "HSE06": 0.026, "PBEsol": 0.025}, "r2SCAN": {"without_the_guest": {"stacking": "cubic", "neighbours_ang": "4 Se at 2.660"}, "neighbours_ang": "4 Se at 2.620", "move_off_the_site_ang": 0.0, "bader_charge_e": 1.1, "gap_on_a_mesh_that_misses_the_band_edges_eV": 1.59}}, {"height_ang": -3.11, "segregation_energy_eV": {"r2SCAN": 0.003, "HSE06": -0.001, "PBEsol": 0.005}, "r2SCAN": {"without_the_guest": {"stacking": "cubic", "neighbours_ang": "3 Se at 2.658, 1 Se at 2.663"}, "neighbours_ang": "4 Se at 2.617", "move_off_the_site_ang": 0.0, "bader_charge_e": 1.1, "gap_on_a_mesh_that_misses_the_band_edges_eV": 1.62}}, {"height_ang": 3.98, "segregation_energy_eV": {"r2SCAN": 0.047}, "r2SCAN": {"without_the_guest": {"stacking": "hexagonal", "neighbours_ang": "4 Se at 2.662"}, "neighbours_ang": "4 Se at 2.620", "move_off_the_site_ang": 0.0, "bader_charge_e": 1.1, "gap_on_a_mesh_that_misses_the_band_edges_eV": 1.59}}, {"height_ang": 11.07, "segregation_energy_eV": {"r2SCAN": 0.051}, "r2SCAN": {"without_the_guest": {"stacking": "hexagonal", "neighbours_ang": "4 Se at 2.661"}, "neighbours_ang": "4 Se at 2.619", "move_off_the_site_ang": 0.0, "bader_charge_e": 1.1, "gap_on_a_mesh_that_misses_the_band_edges_eV": 1.63}}, {"height_ang": -13.74, "role": "the reference", "stands_at_eV": 0.0, "r2SCAN": {"without_the_guest": {"stacking": "hexagonal", "neighbours_ang": "4 Se at 2.661"}, "neighbours_ang": "4 Se at 2.619", "move_off_the_site_ang": 0.0, "bader_charge_e": 1.1, "gap_on_a_mesh_that_misses_the_band_edges_eV": 1.65}}], "clean_fault_r2SCAN": {"energy_mJ_per_m2": 1.7, "expansion_along_the_normal_ang": 0.0, "volume_for_each_site_ang3": 29.0}, "perfect_crystal_r2SCAN": {"space_group": "P6_3mc (186)", "unstrained_cell_to_which_the_indices_refer": {"a_ang": 4.347, "b_ang": 4.347, "c_ang": 7.089, "alpha": 90.0, "beta": 90.0, "gamma": 120.0}, "bulk_modulus_at_fixed_shape_and_sites_GPa": 52, "unstrained_gap_on_its_own_denser_mesh_eV": 1.08}, "structures_r2SCAN": {"about": "The atoms are those nearest the guest, in Å from it, with z along the fault's normal.", "cell_ang": [[13.04, -7.529, 0.0], [0.0, 15.057, 0.0], [-2.173, -1.255, 28.355]], "at_a_height_of_0.44_ang": ["In 0.000 0.000 0.000", "Se -0.001 -0.001 2.619", "Se -2.140 -1.235 -0.870", "Se -0.001 2.471 -0.871", "Se 2.140 -1.236 -0.870", "Cd 2.215 3.772 0.022", "Cd -2.158 -1.245 -3.596", "Cd 2.158 -1.245 -3.596", "Cd 4.375 0.032 0.022", "Cd 2.213 1.277 3.552", "Cd -2.160 -3.805 0.022", "Cd 2.159 -3.805 0.021", "Cd -4.375 0.033 0.021", "Cd -2.216 3.772 0.021", "Cd 0.000 2.492 -3.596", "Cd -2.214 1.277 3.552", "Cd -0.001 -2.556 3.552"], "at_the_reference": ["In 0.000 0.000 0.000", "Se -2.139 1.235 -0.866", "Se 0.000 -2.471 -0.865", "Se 2.141 1.236 -0.866", "Se 0.003 0.000 2.620", "Cd -2.208 1.278 3.552", "Cd -2.157 3.805 0.027", "Cd 0.004 -2.554 3.552", "Cd 2.217 -3.772 0.026", "Cd -4.374 -0.034 0.026", "Cd 2.160 3.806 0.026", "Cd 4.376 -0.034 0.026", "Cd -2.216 -3.773 0.026", "Cd 2.215 1.278 3.552", "Cd 2.168 1.252 -3.592", "Cd -0.002 -2.507 -3.591", "Cd -2.172 1.251 -3.592", "Se -0.001 -0.001 -4.437"]}, "run_times": ["r²SCAN relaxation of the perfect crystal, in VASP (4 atoms): 225 s on 16 vCPUs (AMD EPYC).", "r²SCAN relaxation of a fault, with single points of it and of the perfect crystal, in VASP, 2 runs (16 to 28 atoms): 248 to 739 s each on 32 vCPUs (AMD EPYC).", "a search of a guest's sites and forms on the learned potential PET-MAD (192 atoms): 75 s on 16 vCPUs (AMD EPYC).", "r²SCAN runs of the wide cell without a guest, in VASP, 2 runs (192 atoms): 1,391 to 6,526 s each on 32 vCPUs (AMD EPYC, Intel Xeon).", "r²SCAN relaxation and single point of a guest at one site, in VASP, 5 runs (192 atoms): 4,206 to 6,395 s each on 32 vCPUs (AMD EPYC, Intel Xeon).", "HSE06 single points on r²SCAN's structures, in VASP, 3 runs (192 atoms): 6,383 to 12,743 s each on 32 vCPUs (AMD EPYC, Intel Xeon).", "PBEsol search for the perfect crystal's volume, in VASP (4 atoms): 29 s on 16 vCPUs (Intel Xeon).", "PBEsol single points on r²SCAN's structures, in VASP, 3 runs (192 atoms): 717 to 892 s each on 32 vCPUs (AMD EPYC, Intel Xeon)."]}